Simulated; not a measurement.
{"series": "Adsorption of compounds of C on bare GaN(10-10)", "what_changes": "the ligands", "about": "These values are gathered from the members' own records, and the series may have further members that aren't given here. A pair of members is compared in the methods that have both. The methods disagree on it if two put it in opposite orders, each by more than any stated margin, and it's otherwise too close to tell if one is within that margin. Signs are counted likewise. A percentage is null where the mean size is within the margin. Agreement between methods doesn't show that they're right.", "quantities": [{"quantity": "adsorption energy, in eV", "methods_and_checks": ["Plane-wave PAW DFT, with one adsorbate in a periodic slab's cell. A learned potential proposed the poses, r²SCAN+rVV10 relaxed the best, and the other functionals took its lowest structure, which they relaxed again on metals and left as it was elsewhere, so another form may be lower in them. Each value is for the lowest structure found in which the adsorbate stays whole, counted from the clean slab and the free adsorbate, and is negative for binding. A member that reacted in every start, or in effect in its lowest structure, is missing. Reactions weren't searched for and no barrier was calculated, so a member with no remark on a lower product may be only metastable too. Members can also differ in their cell, as each one's coverage shows, and unlike surfaces in their slab's thickness and in how fully they're ended."], "members": [{"member": "CH4", "note": "1.0 per nm²; no bond to the surface; its class is unchecked against measurements", "r²SCAN+rVV10": -0.28, "rev-vdW-DF2": -0.2, "RPBE-D3": -0.21, "HSE06-D3": -0.29, "ωB97M-V": -0.3}, {"member": "CHF3", "note": "1.0 per nm²; no bond to the surface; its class is unchecked against measurements", "r²SCAN+rVV10": -0.59, "rev-vdW-DF2": -0.42, "RPBE-D3": -0.33, "HSE06-D3": -0.48, "ωB97M-V": -0.62}, {"member": "CF4", "note": "1.0 per nm²; no bond to the surface; its class is unchecked against measurements", "r²SCAN+rVV10": -0.32, "rev-vdW-DF2": -0.2, "RPBE-D3": -0.15, "HSE06-D3": -0.23, "ωB97M-V": -0.32}], "agreement": {"margin": 0.05, "all methods": {"on_each_member's_sign": {"agree": 3, "disagree": 0}, "on_each_pair's_order": {"agree": 2, "disagree": 0, "too_close_to_tell": 1}}, "rev-vdW-DF2 against r²SCAN+rVV10": {"on_each_member's_sign": {"agree": 3, "disagree": 0}, "on_each_pair's_order": {"agree": 2, "disagree": 0, "too_close_to_tell": 1}, "mean_difference": 0.123, "mean_absolute_difference_as_percent_of_the_mean_size": 31.1, "mean_absolute_difference_in_changes_between_members_as_percent_of_their_mean_size": 29.0}, "RPBE-D3 against r²SCAN+rVV10": {"on_each_member's_sign": {"agree": 3, "disagree": 0}, "on_each_pair's_order": {"agree": 2, "disagree": 0, "too_close_to_tell": 1}, "mean_difference": 0.167, "mean_absolute_difference_as_percent_of_the_mean_size": 42.0, "mean_absolute_difference_in_changes_between_members_as_percent_of_their_mean_size": 61.3}, "HSE06-D3 against r²SCAN+rVV10": {"on_each_member's_sign": {"agree": 3, "disagree": 0}, "on_each_pair's_order": {"agree": 2, "disagree": 0, "too_close_to_tell": 1}, "mean_difference": 0.0633, "mean_absolute_difference_as_percent_of_the_mean_size": 17.6, "mean_absolute_difference_in_changes_between_members_as_percent_of_their_mean_size": 38.7}, "ωB97M-V against r²SCAN+rVV10": {"on_each_member's_sign": {"agree": 3, "disagree": 0}, "on_each_pair's_order": {"agree": 2, "disagree": 0, "too_close_to_tell": 1}, "mean_difference": -0.0167, "mean_absolute_difference_as_percent_of_the_mean_size": 4.2, "mean_absolute_difference_in_changes_between_members_as_percent_of_their_mean_size": 9.7}}}]}